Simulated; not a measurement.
{"series": "B at the Σ11 (113)[1-10] symmetric tilt boundary of bcc metals", "what_changes": "the host", "about": "These values are gathered from the members' own records, and the series may have further members that aren't given here. A pair of members is compared in the methods that have both. The methods disagree on it if two put it in opposite orders, each by more than any stated margin, and it's otherwise too close to tell if one is within that margin. Signs are counted likewise. A percentage is null where the mean size is within the margin. Agreement between methods doesn't show that they're right.", "quantities": [{"quantity": "segregation energy, in eV: the guest's lowest form at the boundary less its lowest in the bulk, so negative where it's bound", "methods_and_checks": ["r²SCAN relaxations, from a learned potential's search, with the other methods as single points on those structures, scaled to their own lattices. They're at 0 K, with one guest in a small periodic cell. In our tests on 14 cases in metals, twice the area moved the lowest segregation energy by 0.04 eV on average (6% of the mean size, and at most 0.20 eV), and the change in the work of separation by 0.05 eV on average (5% of the mean size, and at most 0.39 eV). Harder searches on other potentials found a form over 0.05 eV lower, in the bulk or at the boundary, in none of 40 random cases, and on the faces in 1 of 40. This sort missed its lab check, of segregation energies in metals. Differences between guests' enthalpies in one metal were off by 0.43 eV, or 139% of their measured size. The median of three of our higher-energy boundaries stood for a polycrystal. Ours is the lowest site's energy at 0 K, while a measurement is made hot, and averages over many sites."], "members": [{"member": "Mo", "r²SCAN": -3.75, "PBEsol": -3.74, "RPBE": -3.46}, {"member": "W", "r²SCAN": -4.48, "PBEsol": -4.43, "RPBE": -4.12}], "agreement": {"margin": 0.05, "all methods": {"on_each_member's_sign": {"agree": 2, "disagree": 0}, "on_each_pair's_order": {"agree": 1, "disagree": 0}}, "PBEsol against r²SCAN": {"on_each_member's_sign": {"agree": 2, "disagree": 0}, "on_each_pair's_order": {"agree": 1, "disagree": 0}, "mean_difference": 0.03, "mean_absolute_difference_as_percent_of_the_mean_size": 0.7, "mean_absolute_difference_in_changes_between_members_as_percent_of_their_mean_size": 5.5}, "RPBE against r²SCAN": {"on_each_member's_sign": {"agree": 2, "disagree": 0}, "on_each_pair's_order": {"agree": 1, "disagree": 0}, "mean_difference": 0.325, "mean_absolute_difference_as_percent_of_the_mean_size": 7.9, "mean_absolute_difference_in_changes_between_members_as_percent_of_their_mean_size": 9.6}}}, {"quantity": "change in the ideal work of separation, in eV for each guest, when the boundary is parted into two free faces, with the guest in its lowest form on or just under either face", "methods_and_checks": ["r²SCAN relaxations, from a learned potential's search, with the other methods as single points on those structures, scaled to their own lattices. They're at 0 K, with one guest in a small periodic cell. In our tests on 14 cases in metals, twice the area moved the lowest segregation energy by 0.04 eV on average (6% of the mean size, and at most 0.20 eV), and the change in the work of separation by 0.05 eV on average (5% of the mean size, and at most 0.39 eV). Harder searches on other potentials found a form over 0.05 eV lower, in the bulk or at the boundary, in none of 40 random cases, and on the faces in 1 of 40. This sort passed its lab check, of the sign of a guest's effect on cohesion in metals. Most of those measurements are loose, and the size of the change is unchecked."], "members": [{"member": "Mo", "r²SCAN": 0.8, "PBEsol": 0.89, "RPBE": 0.84}, {"member": "W", "r²SCAN": 0.6, "PBEsol": 0.75, "RPBE": 0.66}], "agreement": {"margin": 0.05, "all methods": {"on_each_member's_sign": {"agree": 2, "disagree": 0}, "on_each_pair's_order": {"agree": 1, "disagree": 0}}, "PBEsol against r²SCAN": {"on_each_member's_sign": {"agree": 2, "disagree": 0}, "on_each_pair's_order": {"agree": 1, "disagree": 0}, "mean_difference": 0.12, "mean_absolute_difference_as_percent_of_the_mean_size": 17.1, "mean_absolute_difference_in_changes_between_members_as_percent_of_their_mean_size": 30.0}, "RPBE against r²SCAN": {"on_each_member's_sign": {"agree": 2, "disagree": 0}, "on_each_pair's_order": {"agree": 1, "disagree": 0}, "mean_difference": 0.05, "mean_absolute_difference_as_percent_of_the_mean_size": 7.1, "mean_absolute_difference_in_changes_between_members_as_percent_of_their_mean_size": 10.0}}}]}